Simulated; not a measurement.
{"material": "Pnma SrZrO₃(001) on P-4m2 InGaP₂(100) [zincblende (110)]", "family": "junctions of semiconductors and insulators", "design": {"substrate": "InGaP2", "film": "SrZrO3", "fit": 1}, "method": "One abrupt interface between two stoichiometric slabs in vacuum, at 0 K, with the film strained to the substrate. Indices are on the axes of each space group's standard setting. Each crystal was relaxed beforehand in r²SCAN+rVV10 in VASP. The learned potential PET-MAD ranked its faces and endings, and with D3 chose the arrangement, and but for magnetic metals and some other magnets set the film's thinning and inner displacements and each slab's far face, which DFT holds as they are. r²SCAN+rVV10 in our DFT code (PAW, 480 eV, dipole correction) relaxed up to 6 Å on each side of the interface, and the same atoms of each slab alone, for up to three pairs of endings. The values are those of the pair with the highest work of separation less the cost of its two cuts, which is the potential's less what the bare slabs gain in DFT. Band edges are those of the unstrained bulk crystals in HSE06, plus any spin–orbit shift from r²SCAN in VASP, lined up by the atoms' potentials in each slab's middle, and followed to the interface along any field there.", "check_against_measurements": {"summary": "The valence offsets were compared with published measurements on 103 pairs, whatever face was measured, and the conduction offsets on 40, many of them derived from measured gaps. They were 0.91 and 0.93 eV off (root mean square). Half of the valence offsets were within 0.38 eV, but 19 missed by over 1 eV, and the worst by 3.9 eV. Sorted afterwards, those with a face that is said to be made neutral by a partly filled plane, or with a warning of a field, did no better than predicting no change, and those with a gap of over 6 eV were about 1.2 eV off. The work and the dipole are unchecked. About a fifth of the library was added after this comparison: most of its magnets, ordered alloys and semimetals, every crystal of over 24 atoms, and those with Pr, Nd or a noble gas.", "properties": {"valence offset": {"bar": "missed, with a mean error in a change of 0.92 eV, against a bar of 0.35 and 1.76 for predicting no change", "least_change_taken_as_resolved": "0.95 eV"}, "conduction offset": {"bar": "missed, with a mean error in a change of 0.70 eV, against a bar of 0.35 and 1.42 for predicting no change", "least_change_taken_as_resolved": "0.95 eV"}}}, "warnings": ["Under this face, InGaP₂'s ordered cell has planes with unlike shares of In and Ga, where a random alloy's are alike. So its bare levels and the values belong to this ordering and ending, and needn't be the alloy's.", "InGaP₂ is a small ordered cell, which stands for a crystal whose mixed atoms are usually disordered. Its gap and band edges may differ from a random one's by a few tenths of an eV.", "Nothing tests how far the two crystals would react in time, or whether this interface could be grown. Other faces, endings or oxygen contents can give very different values."], "substrate": {"formula": "InGaP2", "space_group": "P-4m2", "lattice_lengths_A": [3.985, 3.985, 5.709], "face": "(100)", "cells_in_the_ending": 1, "outer_planes_before_relaxing": "GaP, InP at 2.0 Å", "on_the_relaxed_bare_face": "each element's outermost atom lies at a depth of 0.0 Å for P, 0.7 Å for Ga and 2.1 Å for In", "hse06_gap_eV": 1.78, "r2scan_rvv10_gap_without_spin_orbit_coupling_eV": 1.39, "spin_orbit_coupling_included": true, "bare_ionisation_energy_eV": 5.76, "bare_electron_affinity_eV": 3.98}, "film": {"formula": "SrZrO3", "space_group": "Pnma", "lattice_lengths_A": [5.826, 8.203, 5.782], "face": "(001)", "cells_in_the_ending": 1, "outer_planes_before_relaxing": "O₂, O at 0.8 Å, Sr₂Zr₂ at 1.2 Å, O at 1.6 Å", "on_the_relaxed_bare_face": "each element's outermost atom lies at a depth of 0.0 Å for O, 0.8 Å for Sr and 0.9 Å for Zr", "note": "The lattice lengths are the unstrained crystal's, and the bare levels the strained film's.", "hse06_gap_eV": 5.3, "r2scan_rvv10_gap_without_spin_orbit_coupling_eV": 4.28, "spin_orbit_coupling_included": true, "bare_ionisation_energy_eV": 7.33, "bare_electron_affinity_eV": 2.03}, "fit": "1 cell of SrZrO₃(001) on 2 of InGaP₂(100), with [100] along [001], in 45.5 Å² and 118 atoms; the film is strained by −2.0% and −2.9% in the plane and +1.8% along its normal", "values": {"valence_offset_eV": -2.88, "conduction_offset_eV": 0.64, "work_of_separation_J_per_m2": 1.28, "shortest_distance_across_A": 1.89, "interface_dipole_eV": -1.32, "alignment": "straddling (type I), with the lower conduction edge in InGaP₂ and the higher valence edge in InGaP₂"}, "standard_errors": {}, "definitions": {"valence_offset_eV": "The film's valence edge less the substrate's.", "conduction_offset_eV": "The film's conduction edge less the substrate's.", "work_of_separation_J_per_m2": "The energy to part the interface into two relaxed slabs, with the film still strained.", "shortest_distance_across_A": "The shortest distance between an atom of the substrate and one of the film.", "interface_dipole_eV": "How far joining raises the film's levels against the substrate's, from where a common vacuum level puts them."}, "search": ["the learned potential PET-MAD, with D3's dispersion, relaxed 64 placings of 4 pairs of endings, and has a work of separation of 1.30 J/m² for this one", "InGaP₂ ends, before relaxing and in one cell of its face, in GaP, InP at 2.0 Å", "SrZrO₃ ends, before relaxing and in one cell of its face, in O₂, O at 0.8 Å, Sr₂Zr₂ at 1.2 Å, O at 1.6 Å", "InGaP₂'s indices are on its ordered cell's axes, and its (100) is the (110) face of its parent zincblende"], "other_endings": ["in the same DFT with InGaP₂ ending in InP, GaP at 2.0 Å, which ranks 0.14 J/m² behind: valence offset −2.86 eV, conduction offset +0.66 eV, dipole −0.95 eV and work of separation 1.14 J/m², with a bare ionisation energy of 5.42 eV for InGaP₂ and O–In nearest across (its joined cell's furthest atom, of O, moved 0.65 Å)", "in the same DFT with SrZrO₃ ending in O, O at 0.4 Å, O at 1.2 Å, Sr₂Zr₂ at 1.7 Å (the cut goes through a plane of O₂, and leaves it partly filled, with O), which ranks 0.57 J/m² behind: valence offset −2.84 eV, conduction offset +0.68 eV, dipole −1.09 eV and work of separation 0.88 J/m², with a bare ionisation energy of 7.51 eV for SrZrO₃ and O–Ga nearest across (its joined cell's furthest atom, of O, moved 0.83 Å)"], "bonding": "shortest distance across 1.89 Å (O–Ga, the film's atom first); contacts within 1.17 times their covalent radii and 0.7 Å of both atoms' shortest: O–Ga 4.4 per nm² at 1.89 Å, Sr–P 4.4 per nm² at 2.99–3.01 Å, Zr–P 4.4 per nm² at 3.23–3.24 Å", "structure": {"cell_A": [[0.0, 5.709, 0.0], [-7.969, 0.0, 0.0], [0.0, 0.0, 57.6]], "symbols": "In P Ga P In P Ga P In P Ga P In P Ga P In P Ga P In P Ga P In P Ga P In P Ga P In P Ga P In P Ga P In P Ga P In P Ga P O O O Sr Zr Zr Sr O O O O O O Sr Zr Zr Sr O O O O O O Sr Zr Zr Sr O O O O O O Sr Zr Zr Sr O O O O O O Sr Zr Zr Sr O O O O O O Sr Zr Zr Sr O O O O O O Sr Zr Zr Sr O O O", "substrate_atoms": 48, "positions_from_the_learned_potential_A": [[-3.99, 5.31, 7.78], [-2.0, 3.95, 7.21], [-1.99, 2.84, 9.32], [-3.98, 1.53, 9.35], [-3.98, 5.7, 11.38], [-1.99, 4.13, 11.35], [-1.99, 2.85, 13.35], [-3.98, 1.55, 13.35], [-3.98, 0.0, 15.34], [-1.99, 4.16, 15.34], [-1.99, 2.85, 17.33], [-3.98, 1.55, 17.33], [-3.98, 0.0, 19.33], [-1.99, 4.16, 19.33], [-1.99, 2.85, 21.32], [-3.98, 1.55, 21.32], [-3.98, 0.0, 23.31], [-1.99, 4.16, 23.31], [-2.0, 2.84, 25.28], [-3.98, 1.53, 25.32], [-3.99, 0.02, 27.36], [-2.0, 4.17, 27.23], [-1.89, 2.82, 29.13], [-3.99, 1.48, 29.41], [-0.01, 5.31, 7.78], [-5.98, 3.95, 7.21], [-5.98, 2.84, 9.32], [-7.97, 1.53, 9.35], [-7.97, 5.7, 11.38], [-5.98, 4.13, 11.35], [-5.98, 2.85, 13.35], [0.0, 1.55, 13.35], [0.0, 0.0, 15.34], [-5.98, 4.16, 15.34], [-5.98, 2.85, 17.33], [0.0, 1.55, 17.33], [0.0, 0.0, 19.33], [-5.98, 4.16, 19.33], [-5.98, 2.85, 21.32], [0.0, 1.55, 21.32], [0.0, 0.0, 23.31], [-5.98, 4.16, 23.31], [-5.97, 2.84, 25.27], [-0.0, 1.54, 25.32], [-0.01, 0.01, 27.34], [-5.99, 4.19, 27.21], [-5.9, 2.84, 29.11], [-7.96, 1.42, 29.43], [-1.69, 1.84, 50.39], [-5.58, 1.84, 50.39], [-7.63, 5.35, 50.01], [-3.64, 2.94, 49.47], [-5.7, 0.16, 49.46], [-1.59, 0.16, 49.45], [-7.63, 2.91, 49.58], [-3.64, 5.44, 49.48], [-1.45, 4.05, 48.16], [-5.84, 4.05, 48.16], [-1.34, 1.08, 47.71], [-5.95, 1.08, 47.72], [-3.64, 2.57, 47.02], [-7.63, 5.47, 46.49], [-5.63, 2.81, 46.53], [-1.66, 2.81, 46.53], [-3.65, 0.05, 46.52], [-7.63, 2.87, 46.06], [-1.99, 4.39, 45.23], [-5.3, 4.38, 45.22], [-1.99, 1.54, 44.86], [-5.3, 1.53, 44.87], [-7.63, 0.03, 44.05], [-3.65, 2.92, 43.59], [-5.64, 5.63, 43.57], [-1.65, 5.63, 43.57], [-7.63, 2.63, 43.54], [-3.64, 5.52, 43.08], [-1.32, 4.01, 42.28], [-5.98, 4.03, 42.27], [-1.32, 1.16, 41.91], [-5.97, 1.17, 41.92], [-3.65, 2.67, 41.11], [-7.63, 5.48, 40.65], [-5.64, 2.77, 40.62], [-1.65, 2.78, 40.62], [-3.65, 0.07, 40.6], [-7.63, 2.87, 40.14], [-1.99, 4.39, 39.34], [-5.3, 4.38, 39.33], [-1.99, 1.54, 38.97], [-5.3, 1.53, 38.98], [-7.63, 0.03, 38.17], [-3.65, 2.92, 37.7], [-5.64, 5.63, 37.68], [-1.65, 5.63, 37.68], [-7.63, 2.63, 37.66], [-3.64, 5.52, 37.19], [-1.32, 4.01, 36.39], [-5.98, 4.03, 36.38], [-1.36, 1.16, 36.02], [-5.92, 1.18, 36.04], [-3.64, 2.67, 35.08], [-7.62, 5.54, 34.74], [-5.66, 2.8, 34.75], [-1.63, 2.79, 34.76], [-3.63, 0.05, 34.64], [-7.63, 2.78, 34.4], [-1.75, 4.47, 33.52], [-5.49, 4.46, 33.51], [-1.81, 1.65, 32.96], [-5.52, 1.64, 32.97], [-7.62, 5.53, 32.26], [-3.68, 3.01, 31.98], [-5.61, 5.66, 31.76], [-1.63, 5.65, 31.78], [-7.67, 2.94, 31.98], [-3.63, 5.5, 32.04], [-1.7, 3.95, 30.65], [-5.79, 3.96, 30.63]], "relaxed_positions_A": [[-3.99, 5.31, 7.78], [-2.0, 3.95, 7.21], [-1.99, 2.84, 9.32], [-3.98, 1.53, 9.35], [-3.98, 5.7, 11.38], [-1.99, 4.13, 11.35], [-1.99, 2.85, 13.35], [-3.98, 1.55, 13.35], [-3.98, 0.0, 15.34], [-1.99, 4.16, 15.34], [-1.99, 2.85, 17.33], [-3.98, 1.55, 17.33], [-3.98, 0.0, 19.33], [-1.99, 4.16, 19.33], [-1.99, 2.85, 21.32], [-3.98, 1.55, 21.32], [-3.98, 0.0, 23.31], [-1.99, 4.16, 23.31], [-1.99, 2.84, 25.28], [-3.98, 1.53, 25.33], [-3.99, 0.02, 27.37], [-2.0, 4.18, 27.23], [-1.9, 2.83, 29.14], [-3.99, 1.48, 29.43], [-0.01, 5.31, 7.78], [-5.98, 3.95, 7.21], [-5.98, 2.84, 9.32], [-7.97, 1.53, 9.35], [-7.97, 5.7, 11.38], [-5.98, 4.13, 11.35], [-5.98, 2.85, 13.35], [0.0, 1.55, 13.35], [0.0, 0.0, 15.34], [-5.98, 4.16, 15.34], [-5.98, 2.85, 17.33], [0.0, 1.55, 17.33], [0.0, 0.0, 19.33], [-5.98, 4.16, 19.33], [-5.98, 2.85, 21.32], [0.0, 1.55, 21.32], [0.0, 0.0, 23.31], [-5.98, 4.16, 23.31], [-5.97, 2.84, 25.27], [-0.0, 1.54, 25.33], [-0.01, 0.01, 27.35], [-5.98, 4.19, 27.22], [-5.91, 2.84, 29.13], [-7.95, 1.42, 29.44], [-1.69, 1.84, 50.4], [-5.59, 1.83, 50.41], [-7.63, 5.34, 50.02], [-3.64, 2.93, 49.49], [-5.7, 0.15, 49.47], [-1.59, 0.15, 49.47], [-7.63, 2.9, 49.59], [-3.64, 5.43, 49.5], [-1.45, 4.04, 48.18], [-5.84, 4.04, 48.18], [-1.34, 1.07, 47.73], [-5.95, 1.07, 47.74], [-3.65, 2.56, 47.03], [-7.63, 5.47, 46.5], [-5.63, 2.8, 46.55], [-1.66, 2.8, 46.55], [-3.65, 0.04, 46.54], [-7.63, 2.86, 46.08], [-1.99, 4.38, 45.24], [-5.3, 4.37, 45.24], [-1.99, 1.53, 44.87], [-5.3, 1.52, 44.88], [-7.63, 0.02, 44.07], [-3.65, 2.92, 43.61], [-5.64, 5.62, 43.58], [-1.65, 5.62, 43.59], [-7.63, 2.62, 43.56], [-3.65, 5.51, 43.1], [-1.32, 4.0, 42.3], [-5.98, 4.02, 42.29], [-1.32, 1.15, 41.93], [-5.98, 1.16, 41.94], [-3.65, 2.66, 41.13], [-7.63, 5.48, 40.67], [-5.64, 2.77, 40.64], [-1.65, 2.77, 40.64], [-3.65, 0.06, 40.62], [-7.63, 2.87, 40.15], [-1.99, 4.38, 39.36], [-5.3, 4.37, 39.35], [-1.99, 1.53, 38.98], [-5.3, 1.52, 38.99], [-7.63, 0.02, 38.18], [-3.65, 2.92, 37.72], [-5.64, 5.62, 37.7], [-1.65, 5.62, 37.7], [-7.63, 2.62, 37.67], [-3.65, 5.51, 37.21], [-1.32, 4.0, 36.41], [-5.98, 4.02, 36.4], [-1.37, 1.16, 36.04], [-5.91, 1.17, 36.05], [-3.65, 2.68, 35.1], [-7.62, 5.54, 34.75], [-5.66, 2.79, 34.76], [-1.63, 2.79, 34.77], [-3.63, 0.04, 34.66], [-7.63, 2.76, 34.42], [-1.75, 4.47, 33.53], [-5.5, 4.46, 33.52], [-1.81, 1.66, 32.96], [-5.52, 1.65, 32.97], [-7.62, 5.54, 32.28], [-3.68, 3.02, 32.0], [-5.61, 5.66, 31.77], [-1.63, 5.65, 31.79], [-7.67, 2.95, 32.0], [-3.63, 5.5, 32.07], [-1.71, 3.95, 30.65], [-5.78, 3.96, 30.65]], "largest_force_eV_per_A": 0.02}, "run_times": ["structure search with the learned potential PET-MAD and D3 (118 atoms): 373 s on 16 vCPUs (AMD EPYC).", "r²SCAN+rVV10 potentials and edges of a bulk crystal in our DFT code, 2 runs (4 to 20 atoms): 5 to 7 s each on 16 vCPUs (AMD EPYC).", "HSE06 band edges of a bulk crystal in our DFT code (4 atoms): 8 s on 16 vCPUs (AMD EPYC).", "HSE06 band edges of a bulk crystal in our DFT code (20 atoms): 8 s on 60 vCPUs (AMD EPYC).", "r²SCAN+rVV10 relaxation of a slab in our DFT code, 7 runs (48 to 118 atoms): 41 to 162 s each on 16 vCPUs (AMD EPYC, Intel Xeon).", "r²SCAN+rVV10 single point of a slab in our DFT code, 7 runs (48 to 118 atoms): 42 to 194 s each on 16 vCPUs (AMD EPYC, Intel Xeon)."]}